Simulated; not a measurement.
{"material": "Cmme Pb₂OClF(010) on P-4m2 InGaAs₂(001) [zincblende (100)]", "family": "junctions of semiconductors and insulators", "design": {"substrate": "InGaAs2", "film": "Pb2OClF", "fit": 1}, "method": "One abrupt interface between two stoichiometric slabs in vacuum, at 0 K, with the film strained to the substrate. Indices are on the axes of each space group's standard setting. Each crystal was relaxed beforehand in r²SCAN+rVV10 in VASP. The learned potential PET-MAD ranked its faces and endings, and with D3 chose the arrangement, and but for magnetic metals and some other magnets set the film's thinning and inner displacements and each slab's far face, which DFT holds as they are. r²SCAN+rVV10 in our DFT code (PAW, 480 eV, dipole correction) relaxed up to 6 Å on each side of the interface, and the same atoms of each slab alone, for up to three pairs of endings. The values are those of the pair with the highest work of separation less the cost of its two cuts, which is the potential's less what the bare slabs gain in DFT. Band edges are those of the unstrained bulk crystals in HSE06, plus any spin–orbit shift from r²SCAN in VASP, lined up by the atoms' potentials in each slab's middle, and followed to the interface along any field there.", "check_against_measurements": {"summary": "The valence offsets were compared with published measurements on 103 pairs, whatever face was measured, and the conduction offsets on 40, many of them derived from measured gaps. They were 0.91 and 0.93 eV off (root mean square). Half of the valence offsets were within 0.38 eV, but 19 missed by over 1 eV, and the worst by 3.9 eV. Sorted afterwards, those with a face that is said to be made neutral by a partly filled plane, or with a warning of a field, did no better than predicting no change, and those with a gap of over 6 eV were about 1.2 eV off. The work and the dipole are unchecked. About a fifth of the library was added after this comparison: most of its magnets, ordered alloys and semimetals, every crystal of over 24 atoms, and those with Pr, Nd or a noble gas.", "properties": {"valence offset": {"bar": "missed, with a mean error in a change of 0.92 eV, against a bar of 0.35 and 1.76 for predicting no change", "least_change_taken_as_resolved": "0.95 eV"}, "conduction offset": {"bar": "missed, with a mean error in a change of 0.70 eV, against a bar of 0.35 and 1.42 for predicting no change", "least_change_taken_as_resolved": "0.95 eV"}}}, "warnings": ["Under this face, InGaAs₂'s ordered cell has planes with unlike shares of In and Ga, where a random alloy's are alike. So its bare levels and the values belong to this ordering and ending, and needn't be the alloy's.", "InGaAs₂ is a small ordered cell, which stands for a crystal whose mixed atoms are usually disordered. Its gap and band edges may differ from a random one's by a few tenths of an eV.", "Nothing tests how far the two crystals would react in time, or whether this interface could be grown. Other faces, endings or oxygen contents can give very different values."], "caution": "Some of these results are doubtful; see the notes after them.", "substrate": {"formula": "InGaAs2", "space_group": "P-4m2", "lattice_lengths_A": [4.129, 4.129, 5.929], "face": "(001)", "cells_in_the_ending": 2, "outer_planes_before_relaxing": "Ga, As₂ at 1.4 Å, In₂ at 3.0 Å", "on_the_relaxed_bare_face": "each element's outermost atom lies at a depth of 0.0 Å for Ga, 0.0 Å for As and 1.7 Å for In", "hse06_gap_eV": 0.56, "r2scan_rvv10_gap_without_spin_orbit_coupling_eV": 0.33, "spin_orbit_coupling_included": true, "bare_ionisation_energy_eV": 4.89, "bare_electron_affinity_eV": 4.33}, "film": {"formula": "Pb2OClF", "space_group": "Cmme", "lattice_lengths_A": [5.727, 12.467, 5.735], "face": "(010)", "cells_in_the_ending": 1, "outer_planes_before_relaxing": "Cl, Pb₂ at 1.8 Å (the cut goes through a plane of Cl₂, and leaves it partly filled, with Cl)", "on_the_relaxed_bare_face": "each element's outermost atom lies at a depth of 0.0 Å for Cl, 1.4 Å for Pb, 2.7 Å for O and 2.7 Å for F", "note": "The lattice lengths are the unstrained crystal's, and the bare levels the strained film's.", "hse06_gap_eV": 3.34, "r2scan_rvv10_gap_without_spin_orbit_coupling_eV": 2.87, "spin_orbit_coupling_included": true, "bare_ionisation_energy_eV": 7.12, "bare_electron_affinity_eV": 3.79}, "fit": "1 cell of Pb₂OClF(010) on 2 of InGaAs₂(001), with [001] along [110], in 34.1 Å² and 62 atoms; the film is strained by +2.0% and +1.8% in the plane and −1.4% along its normal", "values": {"valence_offset_eV": -2.64, "conduction_offset_eV": 0.14, "work_of_separation_J_per_m2": 0.44, "shortest_distance_across_A": 2.45, "interface_dipole_eV": -0.41, "alignment": "between types I and II, as the two conduction edges are nearly level"}, "standard_errors": {}, "definitions": {"valence_offset_eV": "The film's valence edge less the substrate's.", "conduction_offset_eV": "The film's conduction edge less the substrate's.", "work_of_separation_J_per_m2": "The energy to part the interface into two relaxed slabs, with the film still strained.", "shortest_distance_across_A": "The shortest distance between an atom of the substrate and one of the film.", "interface_dipole_eV": "How far joining raises the film's levels against the substrate's, from where a common vacuum level puts them."}, "search": ["the learned potential PET-MAD, with D3's dispersion, relaxed 32 placings of 2 pairs of endings, and has a work of separation of 0.42 J/m² for this one", "InGaAs₂(001) is made neutral by a partly filled outer plane, and ends, before relaxing and in 2 cells of its face, in Ga, As₂ at 1.4 Å, In₂ at 3.0 Å", "Pb₂OClF ends, before relaxing and in one cell of its face, in Cl, Pb₂ at 1.8 Å (the cut goes through a plane of Cl₂, and leaves it partly filled, with Cl)", "InGaAs₂'s indices are on its ordered cell's axes, and its (001) is the (100) face of its parent zincblende"], "other_endings": ["in the same DFT with InGaAs₂ ending in In, As₂ at 1.6 Å, Ga₂ at 3.0 Å, which ranks 0.04 J/m² behind: valence offset −2.68 eV, conduction offset +0.10 eV, dipole −0.08 eV and work of separation 0.44 J/m², with a bare ionisation energy of 4.52 eV for InGaAs₂ and Cl–In nearest across (its joined cell's furthest atom, of In, moved 1.13 Å)"], "bonding": "shortest distance across 2.45 Å (Cl–Ga, the film's atom first); contacts within 1.17 times their covalent radii and 0.7 Å of both atoms' shortest: Cl–Ga 2.9 per nm² at 2.45 Å", "structure": {"cell_A": [[4.129, 4.129, 0.0], [-4.129, 4.129, 0.0], [0.0, 0.0, 56.0]], "symbols": "Ga As As In In As As Ga Ga As As In In As As Ga Ga As As In In As As Ga Ga As As In In As As Ga Cl Pb Pb O O F F Pb Pb Cl Cl Pb Pb O O F F Pb Pb Cl Cl Pb Pb O O F F Pb Pb Cl", "substrate_atoms": 32, "positions_from_the_learned_potential_A": [[-2.06, 6.19, 7.48], [2.06, 4.36, 7.51], [-2.07, 3.89, 7.51], [-0.0, 8.25, 9.2], [-0.0, 4.12, 9.2], [0.0, 6.19, 10.82], [-0.0, 2.06, 10.82], [2.06, 2.06, 12.17], [-2.06, 2.06, 12.17], [2.06, 4.13, 13.54], [-2.06, 4.13, 13.54], [0.0, 0.0, 15.14], [0.0, 4.13, 15.14], [0.0, 6.19, 16.74], [0.0, 2.06, 16.74], [2.06, 2.06, 18.1], [-2.06, 2.06, 18.1], [2.06, 4.13, 19.46], [-2.06, 4.13, 19.46], [0.0, 0.0, 21.07], [0.0, 4.13, 21.07], [0.0, 6.19, 22.67], [0.0, 2.06, 22.67], [2.06, 2.06, 24.03], [-2.06, 2.06, 24.03], [2.07, 4.13, 25.38], [-2.07, 4.12, 25.38], [0.01, 8.23, 27.0], [-0.01, 4.11, 26.99], [-0.24, 6.18, 28.66], [0.26, 2.07, 28.63], [2.07, 5.98, 28.94], [0.24, 2.74, 48.52], [-1.89, 4.72, 47.05], [1.97, 4.46, 47.11], [2.19, 2.59, 45.8], [0.1, 4.69, 45.8], [0.16, 0.5, 45.77], [-1.99, 2.64, 45.78], [-0.02, 6.6, 44.49], [0.22, 2.71, 44.55], [-1.86, 4.76, 42.68], [2.01, 4.49, 42.69], [0.2, 2.68, 40.88], [-0.05, 6.57, 40.88], [0.08, 4.63, 39.61], [2.14, 2.56, 39.61], [-1.98, 2.56, 39.61], [0.08, 0.5, 39.61], [2.02, 4.51, 38.34], [-1.86, 4.74, 38.34], [0.21, 2.7, 36.54], [-0.05, 6.56, 36.54], [-1.88, 4.74, 34.76], [1.97, 4.47, 34.71], [2.11, 2.52, 33.43], [0.02, 4.61, 33.45], [0.08, 0.48, 33.46], [-2.02, 2.57, 33.48], [-0.03, 6.58, 32.21], [0.18, 2.66, 32.18], [2.11, 4.56, 30.9]], "relaxed_positions_A": [[-2.06, 6.19, 7.48], [2.06, 4.36, 7.51], [-2.07, 3.89, 7.51], [-0.0, 8.25, 9.2], [-0.0, 4.12, 9.2], [0.0, 6.19, 10.82], [-0.0, 2.06, 10.82], [2.06, 2.06, 12.17], [-2.06, 2.06, 12.17], [2.06, 4.13, 13.54], [-2.06, 4.13, 13.54], [0.0, 0.0, 15.14], [0.0, 4.13, 15.14], [0.0, 6.19, 16.74], [0.0, 2.06, 16.74], [2.06, 2.06, 18.1], [-2.06, 2.06, 18.1], [2.06, 4.13, 19.46], [-2.06, 4.13, 19.46], [0.0, 0.0, 21.07], [0.0, 4.13, 21.07], [0.0, 6.19, 22.67], [0.0, 2.06, 22.67], [2.06, 2.06, 24.03], [-2.06, 2.06, 24.03], [2.07, 4.14, 25.38], [-2.07, 4.12, 25.39], [-0.0, 8.23, 27.0], [-0.0, 4.1, 26.98], [-0.23, 6.18, 28.66], [0.25, 2.07, 28.65], [2.08, 5.98, 28.93], [0.24, 2.74, 48.52], [-1.9, 4.73, 47.05], [1.97, 4.46, 47.11], [2.19, 2.59, 45.8], [0.1, 4.69, 45.8], [0.16, 0.5, 45.77], [-1.99, 2.64, 45.78], [-0.02, 6.6, 44.49], [0.22, 2.71, 44.55], [-1.86, 4.76, 42.68], [2.01, 4.5, 42.69], [0.2, 2.68, 40.88], [-0.05, 6.57, 40.88], [0.08, 4.63, 39.61], [2.14, 2.56, 39.61], [-1.98, 2.56, 39.61], [0.08, 0.5, 39.61], [2.02, 4.51, 38.34], [-1.86, 4.74, 38.34], [0.21, 2.7, 36.54], [-0.05, 6.56, 36.54], [-1.88, 4.74, 34.75], [1.98, 4.47, 34.7], [2.11, 2.5, 33.43], [0.02, 4.6, 33.45], [0.09, 0.47, 33.48], [-2.03, 2.57, 33.5], [-0.02, 6.59, 32.2], [0.17, 2.66, 32.18], [2.11, 4.54, 30.92]], "largest_force_eV_per_A": 0.055}, "notes_on_the_results": {"known_limit": "Our DFT code often warns that a k-mesh, which is shifted off Γ, lacks the crystal's symmetry. For 107 bulk crystals with that warning, the HSE06 gaps were within 0.1 eV of VASP's. Its effect on the slabs is untested. ", "warnings": ["InGaAs₂'s bare levels, and so the dipole, are those of its partly filled plane, and may be far from a real surface's. So may the line-up, where the crystals hardly bond.", "Pb₂OClF's bare levels, and so the dipole, are those of its partly filled plane, and may be far from a real surface's. So may the line-up, where the crystals hardly bond.", "Alone, the slab of InGaAs₂ has rearranged, moving an atom of Ga by 1.2 Å, much as in the joined cell. Its bare levels are that slab's, and the work is measured against it."]}, "run_times": ["structure search with the learned potential PET-MAD and D3 (62 atoms): 172 s on 16 vCPUs (AMD EPYC).", "r²SCAN+rVV10 potentials and edges of a bulk crystal in our DFT code, 2 runs (4 to 10 atoms): 6 to 8 s each on 16 vCPUs (AMD EPYC).", "HSE06 band edges of a bulk crystal in our DFT code, 2 runs (4 to 10 atoms): 7 to 8 s each on 16 vCPUs (AMD EPYC).", "r²SCAN+rVV10 relaxation of a slab in our DFT code, 5 runs (30 to 62 atoms): 39 to 205 s each on 16 vCPUs (AMD EPYC, Intel Xeon).", "r²SCAN+rVV10 single point of a slab in our DFT code, 5 runs (30 to 62 atoms): 18 to 72 s each on 16 vCPUs (AMD EPYC, Intel Xeon)."]}